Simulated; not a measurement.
{"film": "amorphous InGaZnO₄ (cooled at 3 K/ps)", "defect": "one H in an oxygen vacancy", "series": "Single H atoms in oxygen vacancies in amorphous InGaZnO₄ (cooled at 3 K/ps), from site to site", "method": "Plane-wave PAW DFT in our DFT code, at the one k-point (¼, ¼, ¼) and at the film's own fixed lattice. r²SCAN found the structures, with the middle of a smooth cutoff at 330 eV in the searches and then at 540 eV. HSE06, DD-PBE0 and HISS are single points at those structures, at 510 eV. DD-PBE0 has 1/ε∞ = 0.275 of exact exchange, by the film's calculated ε∞, and HISS is a double range-separated hybrid. An even number of electrons was relaxed without spin, and then tested for a lower magnetic state in r²SCAN, but in the hybrids only at saddles with a narrow gap. \"HSE06, relaxed\" is no single point, but has each structure converged again in HSE06. At each charge DFT relaxed starting structures about the site, and for a full shell that stayed there a learned potential proposed more. The lowest form at the site was taken, which needn't be the lowest in the cell. Where hops were searched, it then settled, step by step, into any lower minimum that it reaches with its electrons kept, either over less than 0.2 eV or, if that minimum is no hop away, by a way no higher than its lowest hop. Values are for the settled form unless they say otherwise. Only forms with the H on metal were searched, and a hydroxyl beside trapped electrons may lie lower. Further electrons count as the defect's if a metal within 4.2 Å of the H has a good share of them, so their trap may be a new bond beside it. Some starts at −1 moved metals or an O by 1 to 3 Å to make room for one, and how fast such a form arises is unknown. The learned potential followed up only the first round of those starts, and only where that gave a new or lower form. A hop moves an O or H by over 1.5 Å to another site, or changes what an H is bonded to. It keeps any trapped electrons at every minimum and saddle on its way, and in r²SCAN has a barrier back of at least 0.15 eV. Its barrier is r²SCAN's highest saddle over the start, with no zero-point energy or correction for images. Where it has several, those within 0.1 eV of that one were tested too, and some lower ones, as where its prefactor is large. Its rate adds the waiting time over any of them that lengthens the wait by a quarter or more in some method. An untested one may still be the slowest. A rate is along that one way, and counts no time in any minimum but the start. A hop's end may fall further. A single hop may be undone, so these aren't the activation energies of diffusion. Climbing-image nudged elastic bands (NEBs) ran towards the likeliest neighbouring minima. A saddle was sought at each hump, and any that converged was relaxed down both sides, until saddles, or NEBs with no hump, joined the two ends, or a few rounds had run. The lowest hops found are given, with each sort of end in turn. Rates are from harmonic transition-state theory with quantum modes and no thermal expansion, times Skodje and Truhlar's tunnelling factor for a parabolic barrier. A prefactor is one saddle's rate divided by exp(−barrier/kT), so it includes the zero-point energy, which the barrier leaves out. Every method's rate has r²SCAN's prefactor, in which any other mode within 15 cm⁻¹ of zero counts as 15. The modes are the whole cell's, at the lower cutoff. Structures and charges are r²SCAN's. In, Ga and Zn count as bonded to O within 2.65, 2.35 and 2.5 Å, and to H within 2.45, 2.2 and 2.25. A bond to O is broken or made if it passes that by 0.15 Å on both sides. Coordinates are in Å from the O, the vacant site, the H or the middle of two H.", "film's_making": "The film is modelled by 8 cubic, periodic and stoichiometric cells of 168 atoms, with no surface and no hydrogen of their own. A learned potential cooled each from a melt, at 3 K/ps from 1,900 to 700 K, at no pressure. r²SCAN relaxed the cells to zero pressure, though a cube keeps a shear stress of about 1 GPa, and aged them: it put a vacancy (neutral, and +2) or a proton at each O, or a hydride beside each metal atom, relaxed, undid that and relaxed again, and kept any form that was over 0.04 eV lower with no O–O or metal–metal bond. A wider search can still find lower ones. A sputtered or ALD film isn't made so, and its structure may differ.", "known_errors": "At 34 sites r²SCAN's search was repeated with twice the effort and another seed. Of their 50 lowest barriers, 37 stayed within 0.05 eV. The rest moved by a median of 24%, and three several-fold, mostly as the defect began in another form. At the full cutoff and with opposite finite differences, 12 hops' r²SCAN prefactors moved by 0.08 of a decade (root mean square; 20%), but the harmonic approximation itself wasn't tested. Converged again in cells eight times as large, in r²SCAN at the lower cutoff, 61 barriers moved by 0.10 eV (root mean square; 12% of their mean), and most where the defect rearranges the film widely. Nine more had saddles whose filled level lay over r²SCAN's conduction edge or within 0.3 eV of it, and at least four of those ionised. Even with their electrons kept at the defect, the nine fell by 25% on average (17% in HSE06 at those structures), and two by over 75%. At the same structures, 31 r²SCAN barriers differed in VASP by 0.05 eV (root mean square; 6%). Against the RPA at the same structures, 36 barriers of defects with H were on average 12% lower in r²SCAN, and 7 to 8% in HSE06 and DD-PBE0, while HISS's scattered by 12%. For 24 of bare vacancies, the root mean square difference was 5% in HSE06 and DD-PBE0, 10% in r²SCAN and 14% in HISS.", "lab_check": "We found no measured barrier or rate that is known to be this defect's, so these values are unchecked. Models of films' anneals and transistors' drift that were built on like calculations have missed their tests against measurements.", "cell": {"atoms": "In24 Ga24 Zn24 O96", "side_Å": 12.86, "film's_density_g/cm³": 5.88}, "site": "cell 1, site 100 (Ga3), an O that was chosen at random, apart from its cell's others", "charges": [{"charge": "+1", "start": {"vacant_O_site_in_the_perfect_film": {"its_metals_(and_how_many_O_each_has)": "Ga at 1.89 Å (5 O), Ga at 1.89 Å (4 O), Ga at 1.92 Å (5 O)", "Bader_charge_e": -1.34, "electron's_potential_energy_over_the_mean_at_O_eV": -0.28}, "hydrogen_is": "H on metal", "hydrogen": [{"nearest_O_Å": 2.524, "its_metals": "In at 1.85 Å (4 O)", "Bader_charge_e": -0.45}]}, "search": "70 relaxations at neighbouring places, 27 NEBs and 35 saddles", "ionising": "It can give electrons to the conduction band, as it becomes a hydroxyl. In r²SCAN the lowest such way found has its top 1.07 eV over the start. That is only an upper bound, and has no rate, since the band lies well over its true edge at this k-point.", "hops": [{"hop": "H moves among the metals, but ends on the same ones", "saddles_on_the_way": 4, "H_moves_Å": [3.0], "film's_change": {"furthest_move": "O by 0.72 Å", "move_over_0.5_Å": "3 O", "bonds_broken": "1 In–O and 1 Zn–O", "bonds_made": "1 In–O"}, "saddle": {"its_unstable_mode_moves_most": "O", "hydrogen": [{"nearest_O_Å": 2.449, "its_metals": "In at 1.73 Å (4 O)", "Bader_charge_e": -0.34}], "moving_O's_metals": "Ga at 1.78 Å (4 O), Ga at 1.80 Å (4 O)", "atoms_within_3.5_Å_of_the_moving_O_xyz": "O 0.00 0.00 0.00; Ga -0.15 1.47 0.99; Ga -0.21 -1.78 -0.13; O 0.33 -1.68 -1.94; Zn 1.82 -0.83 1.83; Ga -0.55 -0.19 -2.67; O 1.13 -2.39 1.00; O -0.98 0.90 2.61; O -1.58 1.28 -2.26; O 1.40 2.39 1.28; O -1.38 2.72 0.48; O -1.76 -2.70 -0.31; Ga -2.86 1.81 -0.87", "imaginary_wavenumber_cm⁻¹": 126}, "end": {"hydrogen_is": "H on metal", "hydrogen": [{"nearest_O_Å": 2.544, "its_metals": "In at 1.77 Å (4 O)", "Bader_charge_e": -0.38}]}, "end_over_the_start_eV": {"r²SCAN": 0.46, "HSE06": 0.58, "DD-PBE0": 0.62, "HISS": 0.8, "HSE06, relaxed": 0.59}, "barrier_eV": {"r²SCAN": 0.77, "HSE06": 0.81, "DD-PBE0": 0.82, "HISS": 0.86, "HSE06, relaxed": 0.82}, "barrier's_range_across_methods": {"eV": 0.09, "percent_of_their_mean": 11}, "zero-point_change_eV": -0.02, "rates": {"100 °C": {"prefactor_THz": 92.0, "log10_of_the_rate_per_second": {"r²SCAN": 3.5, "HSE06": 3.0, "DD-PBE0": 2.8, "HISS": 2.3, "HSE06, relaxed": 2.8}, "range_in_decades": 1.2, "H's_rate_over_D's": 0.8}, "250 °C": {"prefactor_THz": 110.0, "log10_of_the_rate_per_second": {"r²SCAN": 6.6, "HSE06": 6.2, "DD-PBE0": 6.1, "HISS": 5.7, "HSE06, relaxed": 6.1}, "range_in_decades": 0.8, "H's_rate_over_D's": 0.9}, "400 °C": {"prefactor_THz": 110.0, "log10_of_the_rate_per_second": {"r²SCAN": 8.3, "HSE06": 8.0, "DD-PBE0": 7.9, "HISS": 7.6, "HSE06, relaxed": 7.9}, "range_in_decades": 0.7, "H's_rate_over_D's": 0.9}}}, {"hop": "H moves among the metals", "saddles_on_the_way": 1, "H_moves_Å": [2.92], "film's_change": {"furthest_move": "O by 1.07 Å", "move_over_0.5_Å": "3 O", "bonds_broken": "1 In–O and 2 Zn–O", "bonds_made": "1 In–O"}, "saddle": {"its_unstable_mode_moves_most": "O", "hydrogen": [{"nearest_O_Å": 2.438, "its_metals": "Zn at 1.70 Å (4 O), In at 1.93 Å (4 O)", "Bader_charge_e": -0.41}], "moving_O's_metals": "Zn at 1.95 Å (4 O), Zn at 1.95 Å (4 O), In at 2.12 Å (4 O), Zn at 2.35 Å (4 O)", "atoms_within_3.5_Å_of_the_moving_O_xyz": "O 0.00 0.00 0.00; Zn -0.70 0.06 -1.82; Zn -0.70 1.05 1.49; In 1.81 -1.11 0.00; Zn -0.96 -2.15 0.09; H 0.52 -2.21 0.93; O 0.54 1.48 -2.31; In 1.41 2.41 -0.59; O -2.55 1.11 0.66; O -0.99 -1.96 -1.96; O 2.84 0.73 -0.35; O 0.39 2.68 1.33; O 1.81 -1.74 -2.08; O -0.35 0.34 3.27; O -2.90 -1.83 0.54; O -2.40 0.95 -2.36", "imaginary_wavenumber_cm⁻¹": 94}, "end": {"hydrogen_is": "H on metal", "hydrogen": [{"nearest_O_Å": 2.48, "its_metals": "Zn at 1.63 Å (3 O), In at 1.94 Å (4 O)", "Bader_charge_e": -0.4}]}, "end_over_the_start_eV": {"r²SCAN": 0.7, "HSE06": 0.88, "DD-PBE0": 0.92, "HISS": 1.05, "HSE06, relaxed": 0.88}, "barrier_eV": {"r²SCAN": 0.87, "HSE06": 1.07, "DD-PBE0": 1.11, "HISS": 1.31, "HSE06, relaxed": 1.07}, "barrier's_range_across_methods": {"eV": 0.44, "percent_of_their_mean": 41}, "zero-point_change_eV": -0.07, "rates": {"100 °C": {"prefactor_THz": 40.0, "log10_of_the_rate_per_second": {"r²SCAN": 1.9, "HSE06": -0.8, "DD-PBE0": -1.4, "HISS": -4.1, "HSE06, relaxed": -0.8}, "range_in_decades": 6.0, "H's_rate_over_D's": 0.9}, "250 °C": {"prefactor_THz": 32.0, "log10_of_the_rate_per_second": {"r²SCAN": 5.1, "HSE06": 3.2, "DD-PBE0": 2.8, "HISS": 0.9, "HSE06, relaxed": 3.2}, "range_in_decades": 4.3, "H's_rate_over_D's": 0.9}, "400 °C": {"prefactor_THz": 30.0, "log10_of_the_rate_per_second": {"r²SCAN": 7.0, "HSE06": 5.5, "DD-PBE0": 5.2, "HISS": 3.6, "HSE06, relaxed": 5.5}, "range_in_decades": 3.3, "H's_rate_over_D's": 1.0}}}, {"hop": "from H on metal to a hydroxyl", "saddles_on_the_way": 3, "H_moves_Å": [2.73], "film's_change": {"furthest_move": "O by 1.12 Å", "move_over_0.5_Å": "4 O, 1 Ga and 1 In", "bonds_broken": "3 Ga–O and 2 Zn–O", "bonds_made": "2 In–O and 1 Zn–O"}, "saddle": {"its_unstable_mode_moves_most": "H", "hydrogen": [{"nearest_O_Å": 1.424, "next_O_Å": 2.54, "between_those_O_Å": 2.93, "nearest_O's_metals": "Ga at 1.82 Å (5 O), Ga at 1.84 Å (4 O)", "its_metals": "Ga at 1.62 Å (3 O)", "Bader_charge_e": 0.04}], "atoms_within_3.5_Å_of_the_moving_H_xyz": "H 0.00 0.00 0.00; O 0.25 -1.37 0.29; Ga -0.57 1.26 -0.84; Ga -0.12 -1.14 2.08; O 0.25 0.59 2.45; O -1.79 0.25 -2.05; O 1.01 1.90 -1.83; Ga 1.85 -2.13 -0.13; Ga 2.45 1.26 -0.80; O 2.89 -0.48 -0.59; O -1.72 -2.01 2.11; O -1.50 2.81 -1.15; In -2.60 -1.63 -1.56", "imaginary_wavenumber_cm⁻¹": 731}, "end": {"hydrogen_is": "a hydroxyl", "hydrogen": [{"nearest_O_Å": 0.993, "next_O_Å": 2.69, "between_those_O_Å": 2.8, "nearest_O's_metals": "Ga at 1.86 Å (5 O), Ga at 1.91 Å (4 O)", "Bader_charge_e": 0.51}], "trapped_electrons": {"of_the_highest_filled_level": "Ga with 3 O has 31% (and gains 1.00 e)"}}, "end_over_the_start_eV": {"r²SCAN": 1.03, "HSE06": 1.12, "DD-PBE0": 1.16, "HISS": 1.29, "HSE06, relaxed": 1.13}, "barrier_eV": {"r²SCAN": 1.43, "HSE06": 1.53, "DD-PBE0": 1.55, "HISS": 1.56, "HSE06, relaxed": 1.56}, "barrier's_range_across_methods": {"eV": 0.13, "percent_of_their_mean": 9}, "zero-point_change_eV": -0.03, "rates": {"100 °C": {"prefactor_THz": 17.0, "log10_of_the_rate_per_second": {"r²SCAN": -6.1, "HSE06": -7.5, "DD-PBE0": -7.7, "HISS": -7.9, "HSE06, relaxed": -7.8}, "range_in_decades": 1.8, "H's_rate_over_D's": 1.6}, "250 °C": {"prefactor_THz": 14.0, "log10_of_the_rate_per_second": {"r²SCAN": -0.7, "HSE06": -1.6, "DD-PBE0": -1.8, "HISS": -1.9, "HSE06, relaxed": -1.9}, "range_in_decades": 1.3, "H's_rate_over_D's": 1.4}, "400 °C": {"prefactor_THz": 13.0, "log10_of_the_rate_per_second": {"r²SCAN": 2.4, "HSE06": 1.6, "DD-PBE0": 1.5, "HISS": 1.4, "HSE06, relaxed": 1.4}, "range_in_decades": 1.0, "H's_rate_over_D's": 1.4}}}]}], "note_on_the_runs": "A run of rough relaxations has up to four, with the time of all and the steps of the longest.", "run_times": ["rough r²SCAN relaxations of a search, in our DFT code, 25 runs (168 atoms): 339 to 691 s each on 8 vCPUs (AMD EPYC, Intel Xeon).", "rough r²SCAN bands, with their saddles and descents, in our DFT code, 27 runs (168 atoms): 124 to 1,780 s each on 8 vCPUs (AMD EPYC).", "r²SCAN saddle search and single point, in our DFT code, 4 runs (168 atoms): 258 to 356 s each on 8 vCPUs (AMD EPYC).", "single points in HSE06, DD-PBE0, HISS, with the search for lower states, in our DFT code, 6 runs (168 atoms): 37 to 75 s each on one H200.", "HSE06 saddle search and single point, in our DFT code, 3 runs (168 atoms): 27 to 30 s each on one H200.", "r²SCAN relaxation and single point, in our DFT code, 3 runs (168 atoms): 233 to 297 s each on 8 vCPUs (AMD EPYC).", "HSE06 relaxation and single point, in our DFT code, 3 runs (168 atoms): 22 to 32 s each on one H200.", "the whole cell's rough r²SCAN force constants, by finite differences, in our DFT code, 4 runs (168 atoms): 163 to 191 s each on one H200."]}